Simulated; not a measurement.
{"formula": "Tl2RhF5", "space_group": "C2/c", "property": "electric field gradients and quadrupole couplings", "method": {"name": "r²SCAN", "program": "our DFT code", "known_error": "In our tests on 74 crystals, 83 quadrupole couplings of various elements lay typically 10% from the measured ones, and within 25% four times in five, though small ones can be far off."}, "notes": ["The gradients are for atoms at rest. Vzz is the tensor's principal value of largest size. A site's number counts its element's sites in the structure's order.", "Spin–orbit coupling is left out, which can move the gradients at and beside Tl. In our tests it moved some heavy elements' by next to nothing, and Bi's in Bi₂Se₃ by over half.", "We haven't compared a gradient at Tl with measurement, so the known error doesn't cover it.", "The remaining notes are on the crystal's structure and ground state.", "In our tests on compounds of Rh, Ir, Pd, Pt or Au with oxygen or a halogen, the gap in r²SCAN was typically 30 to 50% narrower than HSE06's, which may itself be too wide."], "values": {"sites": {"Tl": {"Vzz_1e21_V_per_m2": 5.81, "asymmetry": 0.6}, "Rh": {"Vzz_1e21_V_per_m2": 9.0, "asymmetry": 0.31}, "F1": {"Vzz_1e21_V_per_m2": 17.1, "asymmetry": 0.53, "Vzz_axis": "along c"}, "F2": {"Vzz_1e21_V_per_m2": 14.5, "asymmetry": 0.05, "Vzz_axis": "towards a neighbouring Rh"}, "F3": {"Vzz_1e21_V_per_m2": 14.1, "asymmetry": 0.15, "Vzz_axis": "towards a neighbouring Rh"}}}, "structure": {"cell": {"a": 13.608, "b": 6.192, "c": 7.565, "beta": 121.21}, "sites": [["Tl", "8f", 0.1641, 0.4989, 0.4804], ["Rh", "4a", 0, 0, 0], ["F", "4e", 0, 0.8843, 0.25], ["F", "8f", 0.0486, 0.2918, 0.1193], ["F", "8f", 0.1607, 0.1014, 0.6229]], "relaxed_in": "r²SCAN", "starting_structure": "a guess, made by putting other elements into another crystal's structure, and relaxing or resizing it with learned potentials"}, "ground_state": {"method": "r²SCAN", "program": "our DFT code", "energy_above_hull_meV_per_atom": 2, "magnetic_order": "none"}, "notes_on_the_results": {"notes": ["By Löwdin's projections, F1's p orbital along the axis of Vzz holds 1.70 electrons, and the two across it 1.93 each on average; F2's p orbital along the axis of Vzz holds 1.72 electrons, and the two across it 1.93 each on average; F3's p orbital along the axis of Vzz holds 1.73 electrons, and the two across it 1.93 each on average. These counts move charge from anions to cations, so they compare only between sites with like neighbours, and to about 0.03 electron. In our tests such counts followed large changes of a gradient, but not always those of about 10%.", "The remaining notes are on the crystal's structure and ground state.", "An estimate puts this formula's other structure higher. It rests on a stored DFT result in VASP's r²SCAN, shifted by a fit to the scale of our DFT code's r²SCAN. Only the shift depends on a structure that a learned potential relaxed."]}, "run_times": {"this_property": ["Our DFT code, r²SCAN single point with electric field gradients (16 atoms, 144 k-points): 4 s on 16 vCPUs (AMD EPYC).", "Our DFT code, r²SCAN single point (16 atoms, 144 k-points): 9 s on 16 vCPUs (Intel Xeon).", "Together these used 3.5 vCPU-minutes."]}}